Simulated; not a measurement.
{"material": "I-42d AgAlSe₂(103) on R3m MoS₂(0001)", "family": "junctions of semiconductors and insulators", "design": {"substrate": "MoS2 R3m", "film": "AgAlSe2", "fit": 1}, "method": "One abrupt interface between two stoichiometric slabs in vacuum, at 0 K, with the film strained to the substrate. Indices are on the axes of each space group's standard setting. Each crystal was relaxed beforehand in r²SCAN+rVV10 in VASP. The learned potential PET-MAD ranked its faces and endings, and with D3 chose the arrangement, and but for magnetic metals and some other magnets set the film's thinning and inner displacements and each slab's far face, which DFT holds as they are. r²SCAN+rVV10 in our DFT code (PAW, 480 eV, dipole correction) relaxed up to 6 Å on each side of the interface, and the same atoms of each slab alone, for up to three pairs of endings. The values are those of the pair with the highest work of separation less the cost of its two cuts, which is the potential's less what the bare slabs gain in DFT. Band edges are those of the unstrained bulk crystals in HSE06, plus any spin–orbit shift from r²SCAN in VASP, lined up by the atoms' potentials in each slab's middle, and followed to the interface along any field there.", "check_against_measurements": {"summary": "The valence offsets were compared with published measurements on 103 pairs, whatever face was measured, and the conduction offsets on 40, many of them derived from measured gaps. They were 0.91 and 0.93 eV off (root mean square). Half of the valence offsets were within 0.38 eV, but 19 missed by over 1 eV, and the worst by 3.9 eV. Sorted afterwards, those with a face that is said to be made neutral by a partly filled plane, or with a warning of a field, did no better than predicting no change, and those with a gap of over 6 eV were about 1.2 eV off. The work and the dipole are unchecked. About a fifth of the library was added after this comparison: most of its magnets, ordered alloys and semimetals, every crystal of over 24 atoms, and those with Pr, Nd or a noble gas.", "properties": {"valence offset": {"bar": "missed, with a mean error in a change of 0.92 eV, against a bar of 0.35 and 1.76 for predicting no change", "least_change_taken_as_resolved": "0.95 eV"}, "conduction offset": {"bar": "missed, with a mean error in a change of 0.70 eV, against a bar of 0.35 and 1.42 for predicting no change", "least_change_taken_as_resolved": "0.95 eV"}}}, "known_limit": "Our DFT code often warns that a k-mesh, which is shifted off Γ, lacks the crystal's symmetry. For 107 bulk crystals with that warning, the HSE06 gaps were within 0.1 eV of VASP's. Its effect on the slabs is untested.", "warnings": ["Nothing tests how far the two crystals would react in time, or whether this interface could be grown. Other faces, endings or oxygen contents can give very different values."], "caution": "Some of these results are doubtful; see the notes after them.", "substrate": {"formula": "MoS2", "space_group": "R3m", "lattice_lengths_A": [3.178, 3.178, 18.608], "face": "(0001)", "cells_in_the_ending": 1, "outer_planes_before_relaxing": "S, Mo at 1.6 Å", "on_the_relaxed_bare_face": "each element's outermost atom lies at a depth of 0.0 Å for S and 1.6 Å for Mo", "hse06_gap_eV": 1.41, "r2scan_rvv10_gap_without_spin_orbit_coupling_eV": 1.02, "spin_orbit_coupling_included": true, "bare_ionisation_energy_eV": 5.74, "bare_electron_affinity_eV": 4.33}, "film": {"formula": "AgAlSe2", "space_group": "I-42d", "lattice_lengths_A": [5.976, 5.976, 10.875], "face": "(103)", "cells_in_the_ending": 1, "outer_planes_before_relaxing": "Ag, Se at 0.4 Å, AgSe at 0.9 Å, Al at 1.5 Å", "on_the_relaxed_bare_face": "each element's outermost atom lies at a depth of 0.0 Å for Se, 0.7 Å for Ag and 1.9 Å for Al", "note": "The lattice lengths are the unstrained crystal's, and the bare levels the strained film's.", "hse06_gap_eV": 2.31, "r2scan_rvv10_gap_without_spin_orbit_coupling_eV": 1.78, "spin_orbit_coupling_included": true, "bare_ionisation_energy_eV": 6.5, "bare_electron_affinity_eV": 4.19}, "fit": "2 cells of AgAlSe₂(103) on 14 of MoS₂(0001), with [3-1-1] along [1-100], in 122.4 Å² and 264 atoms; the film is strained by +2.1% and −4.3% in the plane and +1.7% along its normal", "values": {"valence_offset_eV": -0.44, "conduction_offset_eV": 0.47, "work_of_separation_J_per_m2": 0.25, "shortest_distance_across_A": 2.65, "interface_dipole_eV": 0.33, "alignment": "straddling (type I), with the lower conduction edge in MoS₂ and the higher valence edge in MoS₂"}, "standard_errors": {}, "definitions": {"valence_offset_eV": "The film's valence edge less the substrate's.", "conduction_offset_eV": "The film's conduction edge less the substrate's.", "work_of_separation_J_per_m2": "The energy to part the interface into two relaxed slabs, with the film still strained.", "shortest_distance_across_A": "The shortest distance between an atom of the substrate and one of the film.", "interface_dipole_eV": "How far joining raises the film's levels against the substrate's, from where a common vacuum level puts them."}, "search": ["the learned potential PET-MAD, with D3's dispersion, relaxed 32 placings of 2 pairs of endings, and has a work of separation of 0.27 J/m² for this one", "MoS₂ ends, before relaxing and in one cell of its face, in S, Mo at 1.6 Å", "AgAlSe₂ ends, before relaxing and in one cell of its face, in Ag, Se at 0.4 Å, AgSe at 0.9 Å, Al at 1.5 Å"], "other_endings": ["in the same DFT with AgAlSe₂ ending in Se, Al at 0.5 Å, Se at 0.9 Å, Al at 1.3 Å, which ranks 0.08 J/m² behind: valence offset −1.20 eV, conduction offset −0.30 eV, dipole −0.01 eV and work of separation 0.17 J/m², with a bare ionisation energy of 6.93 eV for AgAlSe₂ and Se–S nearest across (its joined cell's furthest atom, of Al, moved 0.80 Å)"], "bonding": "shortest distance across 2.65 Å (Ag–S, the film's atom first); contacts within 1.17 times their covalent radii and 0.7 Å of both atoms' shortest: Ag–S 0.8 per nm² at 2.65 Å", "structure": {"cell_A": [[-9.533, -5.504, 0.0], [3.178, -11.007, 0.0], [0.0, 0.0, 57.6]], "symbols": "S Mo S S Mo S S Mo S S Mo S S Mo S S Mo S S Mo S S Mo S S Mo S S Mo S S Mo S S Mo S S Mo S S Mo S S Mo S S Mo S S Mo S S Mo S S Mo S S Mo S S Mo S S Mo S S Mo S S Mo S S Mo S S Mo S S Mo S S Mo S S Mo S S Mo S S Mo S S Mo S S Mo S S Mo S S Mo S S Mo S S Mo S S Mo S S Mo S S Mo S S Mo S S Mo S S Mo S S Mo S S Mo S S Mo S S Mo S S Mo S S Mo S S Mo S S Mo S S Mo S S Mo S S Mo S S Mo S S Mo S Se Al Se Al Se Ag Se Ag Se Al Se Al Se Ag Se Ag Se Al Se Al Se Ag Se Ag Se Al Se Al Se Ag Se Ag Se Al Se Al Se Ag Se Ag Se Al Se Al Se Ag Se Ag Se Al Se Al Se Ag Se Ag Se Al Se Al Se Ag Se Ag Se Al Se Al Se Ag Se Ag Se Al Se Al Se Ag Se Ag Se Al Se Al Se Ag Se Ag Se Al Se Al Se Ag Se Ag", "substrate_atoms": 168, "positions_from_the_learned_potential_A": [[-3.18, -12.83, 7.23], [-3.18, -11.0, 8.78], [-3.18, -12.83, 10.33], [-4.77, -13.76, 13.37], [-4.77, -11.92, 14.92], [-4.77, -13.76, 16.48], [-4.77, -11.92, 19.57], [-3.18, -12.84, 21.13], [-4.77, -11.92, 22.68], [-3.16, -12.87, 25.7], [-3.16, -11.03, 27.25], [-3.17, -12.85, 28.82], [-4.77, -10.08, 7.23], [-4.77, -8.25, 8.78], [-4.77, -10.08, 10.33], [-6.36, -11.01, 13.37], [-6.36, -9.17, 14.92], [-6.36, -11.01, 16.48], [-6.36, -9.17, 19.57], [-4.77, -10.09, 21.13], [-6.36, -9.17, 22.68], [-4.75, -10.11, 25.7], [-4.75, -8.28, 27.27], [-4.74, -10.12, 28.79], [-6.36, -7.33, 7.23], [-6.36, -5.5, 8.78], [-6.36, -7.33, 10.33], [-7.94, -8.26, 13.37], [-7.94, -6.42, 14.92], [-7.94, -8.26, 16.48], [-7.94, -6.42, 19.57], [-6.36, -7.34, 21.13], [-7.94, -6.42, 22.68], [-6.35, -7.37, 25.71], [-6.35, -5.54, 27.26], [-6.35, -7.36, 28.82], [-1.59, -10.08, 7.23], [-1.59, -8.25, 8.78], [-1.59, -10.08, 10.33], [-3.18, -11.01, 13.37], [-3.18, -9.17, 14.92], [-3.18, -11.01, 16.48], [-3.18, -9.17, 19.57], [-1.59, -10.09, 21.13], [-3.18, -9.17, 22.68], [-1.57, -10.11, 25.71], [-1.58, -8.28, 27.27], [-1.58, -10.12, 28.82], [-3.18, -7.33, 7.23], [-3.18, -5.5, 8.78], [-3.18, -7.33, 10.33], [-4.77, -8.26, 13.37], [-4.77, -6.42, 14.92], [-4.77, -8.26, 16.48], [-4.77, -6.42, 19.57], [-3.18, -7.34, 21.13], [-4.77, -6.42, 22.68], [-3.17, -7.36, 25.72], [-3.16, -5.53, 27.28], [-3.16, -7.37, 28.83], [-4.77, -4.58, 7.23], [-1.59, -13.75, 8.78], [-4.77, -4.58, 10.33], [-6.36, -5.5, 13.37], [-6.36, -3.67, 14.92], [-6.36, -5.5, 16.48], [-6.36, -3.67, 19.57], [-4.77, -4.59, 21.13], [-3.18, -14.68, 22.68], [-4.75, -4.61, 25.73], [-4.76, -2.77, 27.27], [-4.77, -4.61, 28.84], [1.59, -10.08, 7.23], [1.59, -8.25, 8.78], [1.59, -10.08, 10.33], [0.0, -11.01, 13.37], [-0.0, -9.17, 14.92], [0.0, -11.01, 16.48], [0.0, -9.17, 19.57], [1.59, -10.09, 21.13], [0.0, -9.17, 22.68], [1.59, -10.11, 25.7], [1.59, -8.28, 27.25], [1.61, -10.11, 28.8], [-0.0, -7.33, 7.23], [-0.0, -5.5, 8.78], [-0.0, -7.33, 10.33], [-1.59, -8.26, 13.37], [-1.59, -6.42, 14.92], [-1.59, -8.26, 16.48], [-1.59, -6.42, 19.57], [-0.0, -7.34, 21.13], [-1.59, -6.42, 22.68], [0.01, -7.36, 25.71], [0.01, -5.53, 27.26], [0.01, -7.36, 28.82], [-1.59, -4.58, 7.23], [-1.59, -2.74, 8.78], [-1.59, -4.58, 10.33], [-3.18, -5.5, 13.37], [-3.18, -3.67, 14.92], [-3.18, -5.5, 16.48], [-3.18, -3.67, 19.57], [-1.59, -4.59, 21.13], [-3.18, -3.67, 22.68], [-1.59, -4.61, 25.71], [-1.59, -2.78, 27.26], [-1.58, -4.6, 28.81], [-0.0, -12.83, 7.23], [-0.0, -11.0, 8.78], [-0.0, -12.83, 10.33], [-1.59, -13.76, 13.37], [-1.59, -11.92, 14.92], [-4.77, -2.75, 16.48], [-1.59, -11.92, 19.57], [-3.18, -1.83, 21.13], [-1.59, -11.92, 22.68], [-3.18, -1.86, 25.71], [0.01, -11.03, 27.26], [-3.17, -1.85, 28.82], [-6.36, -12.83, 7.23], [-6.36, -11.0, 8.78], [-6.36, -12.83, 10.33], [1.59, -8.26, 13.37], [1.59, -6.42, 14.92], [1.59, -8.26, 16.48], [1.59, -6.42, 19.57], [-6.36, -12.84, 21.13], [1.59, -6.42, 22.68], [-6.35, -12.86, 25.7], [-6.35, -11.03, 27.26], [-6.34, -12.86, 28.82], [-7.95, -10.08, 7.23], [-7.95, -8.25, 8.78], [-7.95, -10.08, 10.33], [0.0, -5.5, 13.37], [-0.0, -3.67, 14.92], [0.0, -5.5, 16.48], [0.0, -3.67, 19.57], [-7.94, -10.09, 21.13], [0.0, -3.67, 22.68], [-7.94, -10.11, 25.7], [-7.94, -8.28, 27.26], [-7.94, -10.12, 28.82], [-0.0, -1.83, 7.23], [3.18, -11.0, 8.78], [-0.0, -1.82, 10.33], [-1.59, -2.75, 13.37], [-1.59, -0.92, 14.92], [-1.59, -2.75, 16.48], [1.59, -11.92, 19.57], [-0.0, -1.83, 21.13], [-1.59, -0.92, 22.68], [0.01, -1.87, 25.7], [-0.0, -0.03, 27.24], [0.0, -1.86, 28.82], [-4.77, -15.58, 7.23], [-4.77, -13.75, 8.78], [-4.77, -15.58, 10.33], [3.18, -11.01, 13.37], [-6.36, -14.68, 14.92], [-9.53, -5.5, 16.48], [-6.36, -14.68, 19.57], [-7.94, -4.59, 21.13], [-6.36, -14.68, 22.68], [-7.93, -4.62, 25.69], [-4.75, -13.79, 27.25], [-7.95, -4.63, 28.78], [-3.35, -5.87, 50.37], [-1.7, -6.51, 49.03], [0.34, -5.27, 49.35], [-7.31, -11.19, 48.03], [-4.01, -15.13, 48.18], [-3.02, -10.8, 48.24], [-1.65, -8.35, 47.52], [0.73, -9.54, 47.33], [-7.0, -13.12, 46.77], [-4.7, -13.83, 46.33], [-4.76, -6.55, 45.93], [-2.49, -7.31, 45.56], [-1.12, -5.42, 45.06], [1.38, -6.25, 44.83], [-5.01, -15.18, 44.35], [-4.2, -10.69, 43.95], [-2.43, -8.77, 43.69], [-0.27, -9.66, 43.15], [1.35, -7.94, 42.77], [-5.92, -14.13, 42.4], [-4.53, -12.27, 41.87], [-3.63, -7.61, 41.64], [-2.1, -5.51, 41.2], [0.3, -6.53, 40.8], [-5.87, -15.61, 40.53], [-5.3, -11.0, 40.0], [-3.69, -9.28, 39.61], [-1.42, -9.97, 39.25], [-0.03, -8.11, 38.72], [2.46, -8.95, 38.49], [-5.55, -12.35, 38.05], [-3.15, -13.37, 37.64], [-2.96, -5.95, 37.38], [-0.79, -6.83, 36.87], [0.76, -5.06, 36.44], [-6.5, -11.3, 36.12], [-6.55, -4.02, 35.63], [-2.6, -10.34, 35.31], [-1.07, -8.18, 34.91], [1.29, -9.5, 34.25], [-6.46, -12.92, 34.4], [-4.2, -13.66, 33.86], [-4.32, -6.53, 33.02], [-1.98, -6.61, 33.38], [-0.75, -5.28, 32.04], [-7.83, -11.23, 32.77], [-4.6, -14.68, 31.8], [-5.27, -12.08, 31.5], [-1.77, -11.37, 50.37], [-0.11, -12.02, 49.03], [1.93, -10.78, 49.35], [-8.9, -5.68, 48.03], [-5.6, -9.63, 48.18], [-4.61, -5.3, 48.24], [-3.24, -2.85, 47.52], [-0.86, -4.03, 47.33], [-8.59, -7.61, 46.77], [-6.29, -8.32, 46.33], [-3.17, -12.05, 45.93], [-0.9, -12.82, 45.56], [0.47, -10.92, 45.06], [-0.21, -0.75, 44.83], [-6.6, -9.67, 44.35], [-5.79, -5.19, 43.95], [-4.01, -3.26, 43.69], [-1.86, -4.15, 43.15], [-0.24, -2.44, 42.77], [-7.51, -8.63, 42.4], [-6.12, -6.77, 41.87], [-2.04, -13.11, 41.64], [-0.51, -11.01, 41.2], [-1.29, -1.03, 40.8], [-7.46, -10.11, 40.53], [-6.89, -5.49, 40.0], [-5.28, -3.78, 39.61], [-3.01, -4.46, 39.25], [-1.62, -2.6, 38.72], [0.87, -3.44, 38.49], [-7.13, -6.85, 38.05], [-4.74, -7.87, 37.64], [-1.37, -11.45, 37.38], [0.8, -12.35, 36.86], [2.4, -10.62, 36.44], [-8.03, -5.85, 36.04], [-5.08, -9.45, 35.6], [-4.08, -4.99, 35.14], [-2.62, -2.72, 34.91], [-0.21, -3.9, 34.21], [-8.02, -7.3, 34.14], [-5.88, -8.38, 33.6], [-2.71, -11.87, 33.19], [-0.39, -12.13, 33.44], [0.79, -10.79, 32.03], [-9.42, -5.58, 32.64], [-6.09, -9.62, 31.66], [-5.55, -4.89, 31.36]], "relaxed_positions_A": [[-3.18, -12.83, 7.23], [-3.18, -11.0, 8.78], [-3.18, -12.83, 10.33], [-4.77, -13.76, 13.37], [-4.77, -11.92, 14.92], [-4.77, -13.76, 16.48], [-4.77, -11.92, 19.57], [-3.18, -12.84, 21.13], [-4.77, -11.92, 22.68], [-3.16, -12.87, 25.72], [-3.16, -11.03, 27.26], [-3.18, -12.86, 28.83], [-4.77, -10.08, 7.23], [-4.77, -8.25, 8.78], [-4.77, -10.08, 10.33], [-6.36, -11.01, 13.37], [-6.36, -9.17, 14.92], [-6.36, -11.01, 16.48], [-6.36, -9.17, 19.57], [-4.77, -10.09, 21.13], [-6.36, -9.17, 22.68], [-4.76, -10.11, 25.72], [-4.76, -8.28, 27.28], [-4.74, -10.12, 28.81], [-6.36, -7.33, 7.23], [-6.36, -5.5, 8.78], [-6.36, -7.33, 10.33], [-7.94, -8.26, 13.37], [-7.94, -6.42, 14.92], [-7.94, -8.26, 16.48], [-7.94, -6.42, 19.57], [-6.36, -7.34, 21.13], [-7.94, -6.42, 22.68], [-6.35, -7.37, 25.72], [-6.35, -5.53, 27.27], [-6.35, -7.36, 28.84], [-1.59, -10.08, 7.23], [-1.59, -8.25, 8.78], [-1.59, -10.08, 10.33], [-3.18, -11.01, 13.37], [-3.18, -9.17, 14.92], [-3.18, -11.01, 16.48], [-3.18, -9.17, 19.57], [-1.59, -10.09, 21.13], [-3.18, -9.17, 22.68], [-1.57, -10.11, 25.72], [-1.58, -8.28, 27.29], [-1.58, -10.12, 28.84], [-3.18, -7.33, 7.23], [-3.18, -5.5, 8.78], [-3.18, -7.33, 10.33], [-4.77, -8.26, 13.37], [-4.77, -6.42, 14.92], [-4.77, -8.26, 16.48], [-4.77, -6.42, 19.57], [-3.18, -7.34, 21.13], [-4.77, -6.42, 22.68], [-3.17, -7.36, 25.74], [-3.17, -5.53, 27.29], [-3.17, -7.37, 28.85], [-4.77, -4.58, 7.23], [-1.59, -13.75, 8.78], [-4.77, -4.58, 10.33], [-6.36, -5.5, 13.37], [-6.36, -3.67, 14.92], [-6.36, -5.5, 16.48], [-6.36, -3.67, 19.57], [-4.77, -4.59, 21.13], [-3.18, -14.68, 22.68], [-4.75, -4.61, 25.74], [-4.76, -2.78, 27.29], [-4.77, -4.62, 28.85], [1.59, -10.08, 7.23], [1.59, -8.25, 8.78], [1.59, -10.08, 10.33], [0.0, -11.01, 13.37], [0.0, -9.17, 14.92], [0.0, -11.01, 16.48], [0.0, -9.17, 19.57], [1.59, -10.09, 21.13], [0.0, -9.17, 22.68], [1.58, -10.11, 25.71], [1.6, -8.28, 27.27], [1.61, -10.11, 28.82], [-0.0, -7.33, 7.23], [-0.0, -5.5, 8.78], [-0.0, -7.33, 10.33], [-1.59, -8.26, 13.37], [-1.59, -6.42, 14.92], [-1.59, -8.26, 16.48], [-1.59, -6.42, 19.57], [0.0, -7.34, 21.13], [-1.59, -6.42, 22.68], [0.0, -7.36, 25.73], [0.0, -5.53, 27.28], [0.01, -7.36, 28.84], [-1.59, -4.58, 7.23], [-1.59, -2.74, 8.78], [-1.59, -4.58, 10.33], [-3.18, -5.5, 13.37], [-3.18, -3.67, 14.92], [-3.18, -5.5, 16.48], [-3.18, -3.67, 19.57], [-1.59, -4.59, 21.13], [-3.18, -3.67, 22.68], [-1.59, -4.61, 25.73], [-1.59, -2.78, 27.28], [-1.58, -4.61, 28.83], [-0.0, -12.83, 7.23], [-0.0, -11.0, 8.78], [-0.0, -12.83, 10.33], [-1.59, -13.76, 13.37], [-1.59, -11.92, 14.92], [-4.77, -2.75, 16.48], [-1.59, -11.92, 19.57], [-3.18, -1.83, 21.13], [-1.59, -11.92, 22.68], [-3.18, -1.86, 25.73], [0.01, -11.03, 27.28], [-3.17, -1.86, 28.84], [-6.36, -12.83, 7.23], [-6.36, -11.0, 8.78], [-6.36, -12.83, 10.33], [1.59, -8.26, 13.37], [1.59, -6.42, 14.92], [1.59, -8.26, 16.48], [1.59, -6.42, 19.57], [-6.36, -12.84, 21.13], [1.59, -6.42, 22.68], [-6.35, -12.86, 25.72], [-6.35, -11.03, 27.27], [-6.34, -12.86, 28.84], [-7.95, -10.08, 7.23], [-7.95, -8.25, 8.78], [-7.95, -10.08, 10.33], [0.0, -5.5, 13.37], [0.0, -3.67, 14.92], [0.0, -5.5, 16.48], [0.0, -3.67, 19.57], [-7.94, -10.09, 21.13], [0.0, -3.67, 22.68], [-7.94, -10.12, 25.72], [-7.94, -8.28, 27.28], [-7.94, -10.12, 28.83], [-0.0, -1.83, 7.23], [3.18, -11.0, 8.78], [-0.0, -1.82, 10.33], [-1.59, -2.75, 13.37], [-1.59, -0.92, 14.92], [-1.59, -2.75, 16.48], [1.59, -11.92, 19.57], [0.0, -1.83, 21.13], [-1.59, -0.92, 22.68], [0.0, -1.87, 25.72], [-0.0, -0.03, 27.25], [0.0, -1.85, 28.83], [-4.77, -15.58, 7.23], [-4.77, -13.75, 8.78], [-4.77, -15.58, 10.33], [3.18, -11.01, 13.37], [-6.36, -14.68, 14.92], [-9.53, -5.5, 16.48], [-6.36, -14.68, 19.57], [-7.94, -4.59, 21.13], [-6.36, -14.68, 22.68], [-7.94, -4.61, 25.71], [-4.76, -13.79, 27.27], [-7.95, -4.63, 28.79], [-3.35, -5.86, 50.39], [-1.7, -6.5, 49.05], [0.34, -5.27, 49.36], [-7.31, -11.18, 48.04], [-4.01, -15.12, 48.2], [-3.02, -10.79, 48.26], [-1.65, -8.35, 47.54], [0.73, -9.53, 47.35], [-7.0, -13.11, 46.78], [-4.7, -13.82, 46.34], [-4.76, -6.54, 45.94], [-2.49, -7.3, 45.58], [-1.12, -5.41, 45.07], [1.38, -6.24, 44.84], [-5.01, -15.17, 44.37], [-4.2, -10.68, 43.96], [-2.43, -8.76, 43.7], [-0.27, -9.65, 43.17], [1.35, -7.93, 42.78], [-5.92, -14.12, 42.41], [-4.53, -12.26, 41.88], [-3.63, -7.6, 41.66], [-2.1, -5.5, 41.21], [0.3, -6.52, 40.81], [-5.87, -15.6, 40.55], [-5.3, -10.99, 40.01], [-3.69, -9.27, 39.63], [-1.42, -9.96, 39.26], [-0.03, -8.1, 38.73], [2.46, -8.94, 38.5], [-5.54, -12.34, 38.06], [-3.15, -13.36, 37.65], [-2.96, -5.94, 37.39], [-0.79, -6.82, 36.87], [0.77, -5.06, 36.44], [-6.5, -11.3, 36.13], [-6.54, -4.01, 35.64], [-2.6, -10.36, 35.3], [-1.07, -8.17, 34.91], [1.32, -9.5, 34.25], [-6.46, -12.9, 34.39], [-4.19, -13.66, 33.86], [-4.33, -6.53, 33.03], [-1.99, -6.6, 33.41], [-0.75, -5.26, 32.06], [-7.84, -11.23, 32.76], [-4.6, -14.68, 31.8], [-5.28, -12.08, 31.46], [-1.77, -11.36, 50.39], [-0.11, -12.01, 49.05], [1.93, -10.77, 49.36], [-8.9, -5.67, 48.04], [-5.6, -9.62, 48.2], [-4.61, -5.29, 48.26], [-3.24, -2.84, 47.54], [-0.86, -4.02, 47.35], [-8.59, -7.6, 46.78], [-6.29, -8.31, 46.34], [-3.17, -12.04, 45.94], [-0.9, -12.81, 45.58], [0.47, -10.91, 45.07], [-0.21, -0.74, 44.84], [-6.6, -9.66, 44.37], [-5.79, -5.18, 43.96], [-4.01, -3.25, 43.7], [-1.86, -4.14, 43.17], [-0.24, -2.43, 42.78], [-7.51, -8.62, 42.41], [-6.12, -6.76, 41.88], [-2.04, -13.1, 41.66], [-0.51, -11.0, 41.21], [-1.29, -1.02, 40.81], [-7.46, -10.1, 40.55], [-6.89, -5.48, 40.01], [-5.28, -3.77, 39.63], [-3.01, -4.45, 39.26], [-1.62, -2.59, 38.73], [0.87, -3.44, 38.5], [-7.13, -6.84, 38.06], [-4.74, -7.86, 37.65], [-1.37, -11.44, 37.39], [0.8, -12.35, 36.87], [2.4, -10.61, 36.45], [-8.04, -5.85, 36.06], [-5.08, -9.44, 35.61], [-4.09, -5.0, 35.15], [-2.62, -2.71, 34.91], [-0.18, -3.88, 34.21], [-8.02, -7.29, 34.15], [-5.88, -8.37, 33.62], [-2.7, -11.88, 33.18], [-0.39, -12.11, 33.46], [0.8, -10.78, 32.04], [-9.41, -5.57, 32.65], [-6.1, -9.6, 31.67], [-5.53, -4.86, 31.38]], "largest_force_eV_per_A": 0.054}, "notes_on_the_results": {"warnings": ["The joined cell has rearranged, moving an atom of Ag in AgAlSe₂ by 2.2 Å, and another search could end elsewhere."]}, "run_times": ["structure search with the learned potential PET-MAD and D3 (264 atoms): 403 s on 16 vCPUs (Intel Xeon).", "r²SCAN+rVV10 potentials and edges of a bulk crystal in our DFT code, 2 runs (3 to 8 atoms): 6 to 9 s each on 16 vCPUs (AMD EPYC).", "HSE06 band edges of a bulk crystal in our DFT code, 2 runs (3 to 8 atoms): 9 to 17 s each on 16 vCPUs (AMD EPYC).", "r²SCAN+rVV10 relaxation of a slab in our DFT code, 5 runs (96 to 264 atoms): 138 to 1,123 s each on 16 vCPUs (AMD EPYC, Intel Xeon).", "r²SCAN+rVV10 single point of a slab in our DFT code, 5 runs (96 to 264 atoms): 70 to 504 s each on 16 vCPUs (AMD EPYC, Intel Xeon)."]}